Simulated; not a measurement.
{"formula": "Na5Cm4Si4O16F", "space_group": "I-4", "property": "magnetic ground state among collinear orders", "method": {"name": "r²SCAN", "program": "dft", "known_error": "On compounds of Ce, Yb and the actinides in our tests, it told rightly whether a magnet has a net moment or is an antiferromagnet in 29 of 41, and gave moments to 30 of 43 that have no magnetic order."}, "notes": ["The moments are spins alone, and a site's is that within a sphere whose radius is about 0.4 of its atom's shortest bond.", "The values with spin–orbit coupling rest on a further run, with no atom moved and the spins started along c. All the others leave it out.", "Nearly all the compounds of Cm from which the hull is built are copies of like elements' compounds, so a missing competing phase is likelier than usual.", "The gap in r²SCAN is typically 20 to 30% too narrow, by our tests.", "With spin–orbit coupling a gap in r²SCAN is usually too narrow, so it needn't be nearer the real one than the gap without."], "caution": "Some of these results are doubtful; see the notes after them.", "structure": {"cell": {"a": 11.861, "c": 5.48}, "sites": [["Na", "2a", 0, 0, 0], ["Na", "8g", 0.0886, 0.3941, 0.4847], ["Cm", "8g", 0.1169, 0.8161, 0.4781], ["Si", "8g", 0.1019, 0.2476, 0.9901], ["O", "8g", 0.0354, 0.214, 0.7405], ["O", "8g", 0.047, 0.1841, 0.2243], ["O", "8g", 0.1061, 0.3842, 0.0275], ["O", "8g", 0.2026, 0.7687, 0.0561], ["F", "2b", 0, 0, 0.5]], "relaxed_in": "r²SCAN", "starting_structure": "a guess, made by putting other elements into another crystal's structure, with its cell estimated from like compounds, by learned potentials and a fit to DFT's volumes"}, "values": {"magnetic_order": "antiferromagnetic", "kind_of_order_is_decided_in_this_method": true, "net_moment_μB_per_formula_unit": 0.0, "site_moments_μB": {"Cm": [6.41, -6.41]}, "with_spin_orbit": {"sizes_of_spin_moments_μB": {"Cm": 6.23}}, "without_it_on_the_same_k_points": {"sizes_of_spin_moments_μB": {"Cm": 6.41}}, "list_of_orders": [{"order": "spins opposed in all of the Cm–Cm pairs at 3.66 Å, all at 4.47 Å and none at 5.17 Å", "energy_meV_per_magnetic_atom": -5.3}, {"order": "spins opposed in all of the Cm–Cm pairs at 3.66 Å, half at 4.47 Å and none at 5.17 Å", "energy_meV_per_magnetic_atom": -5.3}, {"order": "the ground state's order (spins opposed in all of the Cm–Cm pairs at 3.66 Å, none at 4.47 Å and none at 5.17 Å)", "energy_meV_per_magnetic_atom": -5.2}, {"order": "spins opposed in half of the Cm–Cm pairs at 3.66 Å, half at 4.47 Å and half at 5.17 Å", "energy_meV_per_magnetic_atom": -2.7}, {"order": "spins opposed in half of the Cm–Cm pairs at 3.66 Å, none at 4.47 Å and all at 5.17 Å", "energy_meV_per_magnetic_atom": -2.6}, {"order": "parallel spins", "energy_meV_per_magnetic_atom": 0}]}, "ground_state": {"method": "r²SCAN", "program": "dft", "energy_above_hull_meV_per_atom": 0}, "notes_on_the_results": {"notes": ["By their coarse meshes of k-points, the list's energies can be several meV off.", "Spins are opposed in all of the Cm–Cm pairs at 3.66 Å and in none at 4.47 Å. The spins form (110) layers 1.1 to 3.3 Å apart, two up and two down. The pairs that F bridges at over 140° are Cm–F–Cm at 5.17 Å (175°), all parallel.", "This is the lowest state found from ten collinear starts. The list's distances and energies, per Cm, are from rougher runs with fewer k-points, on the structure relaxed from parallel spins. With the full k-points, and relaxed only where that promised a gain, this state lies 5.2 meV per Cm below parallel spins. Relaxing this order promised next to no gain, so its structure is the one to which the parallel start relaxed. The order that is lowest in the list has no final run to set against this one, so the pattern of the opposed spins is in doubt. The list leaves out further states, from −2.6 up."]}}